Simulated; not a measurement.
{"material": "I4₁/a CaMoO₄(001) on Pnma LaBO₃(101)", "family": "junctions of semiconductors and insulators", "design": {"substrate": "LaBO3", "film": "CaMoO4", "fit": 1}, "method": "One abrupt interface between two stoichiometric slabs in vacuum, at 0 K, with the film strained to the substrate. Indices are on the axes of each space group's standard setting. Each crystal was relaxed beforehand in r²SCAN+rVV10 in VASP. The learned potential PET-MAD ranked its faces and endings, and with D3 chose the arrangement, and but for magnetic metals and some other magnets set the film's thinning and inner displacements and each slab's far face, which DFT holds as they are. r²SCAN+rVV10 in our DFT code (PAW, 480 eV, dipole correction) relaxed up to 6 Å on each side of the interface, and the same atoms of each slab alone, for up to three pairs of endings. The values are those of the pair with the highest work of separation less the cost of its two cuts, which is the potential's less what the bare slabs gain in DFT. Band edges are those of the unstrained bulk crystals in HSE06, plus any spin–orbit shift from r²SCAN in VASP, lined up by the atoms' potentials in each slab's middle, and followed to the interface along any field there.", "check_against_measurements": {"summary": "The valence offsets were compared with published measurements on 103 pairs, whatever face was measured, and the conduction offsets on 40, many of them derived from measured gaps. They were 0.91 and 0.93 eV off (root mean square). Half of the valence offsets were within 0.38 eV, but 19 missed by over 1 eV, and the worst by 3.9 eV. Sorted afterwards, those with a face that is said to be made neutral by a partly filled plane, or with a warning of a field, did no better than predicting no change, and those with a gap of over 6 eV were about 1.2 eV off. The work and the dipole are unchecked. About a fifth of the library was added after this comparison: most of its magnets, ordered alloys and semimetals, every crystal of over 24 atoms, and those with Pr, Nd or a noble gas.", "properties": {"valence offset": {"bar": "missed, with a mean error in a change of 0.92 eV, against a bar of 0.35 and 1.76 for predicting no change", "least_change_taken_as_resolved": "0.95 eV"}, "conduction offset": {"bar": "missed, with a mean error in a change of 0.70 eV, against a bar of 0.35 and 1.42 for predicting no change", "least_change_taken_as_resolved": "0.95 eV"}}}, "known_limit": "Our DFT code often warns that a k-mesh, which is shifted off Γ, lacks the crystal's symmetry. For 107 bulk crystals with that warning, the HSE06 gaps were within 0.1 eV of VASP's. Its effect on the slabs is untested.", "warnings": ["Nothing tests how far the two crystals would react in time, or whether this interface could be grown. Other faces, endings or oxygen contents can give very different values."], "substrate": {"formula": "LaBO3", "space_group": "Pnma", "lattice_lengths_A": [5.806, 5.108, 8.235], "face": "(101)", "cells_in_the_ending": 1, "outer_planes_before_relaxing": "O₂, LaB at 0.4 Å, LaO₂ at 0.9 Å, BO at 1.2 Å", "on_the_relaxed_bare_face": "each element's outermost atom lies at a depth of 0.0 Å for O, 0.3 Å for B and 0.5 Å for La", "hse06_gap_eV": 6.73, "r2scan_rvv10_gap_without_spin_orbit_coupling_eV": 5.33, "spin_orbit_coupling_included": true, "bare_ionisation_energy_eV": 6.79, "bare_electron_affinity_eV": 0.05}, "film": {"formula": "CaMoO4", "space_group": "I4_1/a", "lattice_lengths_A": [5.209, 5.209, 11.305], "face": "(001)", "cells_in_the_ending": 1, "outer_planes_before_relaxing": "O₂, CaMo at 1.0 Å, O₂ at 1.9 Å, O₂ at 2.8 Å", "on_the_relaxed_bare_face": "each element's outermost atom lies at a depth of 0.0 Å for O, 1.0 Å for Mo and 1.0 Å for Ca", "note": "The lattice lengths are the unstrained crystal's, and the bare levels the strained film's.", "hse06_gap_eV": 4.82, "r2scan_rvv10_gap_without_spin_orbit_coupling_eV": 3.75, "spin_orbit_coupling_included": true, "bare_ionisation_energy_eV": 8.51, "bare_electron_affinity_eV": 3.69}, "fit": "2 cells of CaMoO₄(001) on 1 of LaBO₃(101), with [100] along [010], in 51.5 Å² and 164 atoms; the film is strained by −1.9% and −3.3% in the plane and +2.4% along its normal", "values": {"valence_offset_eV": -0.53, "conduction_offset_eV": -2.44, "work_of_separation_J_per_m2": 0.93, "shortest_distance_across_A": 2.43, "interface_dipole_eV": 1.2, "alignment": "staggered (type II), with the lower conduction edge in CaMoO₄ and the higher valence edge in LaBO₃"}, "standard_errors": {}, "definitions": {"valence_offset_eV": "The film's valence edge less the substrate's.", "conduction_offset_eV": "The film's conduction edge less the substrate's.", "work_of_separation_J_per_m2": "The energy to part the interface into two relaxed slabs, with the film still strained.", "shortest_distance_across_A": "The shortest distance between an atom of the substrate and one of the film.", "interface_dipole_eV": "How far joining raises the film's levels against the substrate's, from where a common vacuum level puts them."}, "search": ["the learned potential PET-MAD, with D3's dispersion, relaxed 32 placings, and has a work of separation of 0.95 J/m² for this one", "LaBO₃ ends, before relaxing and in one cell of its face, in O₂, LaB at 0.4 Å, LaO₂ at 0.9 Å, BO at 1.2 Å", "CaMoO₄ ends, before relaxing and in one cell of its face, in O₂, CaMo at 1.0 Å, O₂ at 1.9 Å, O₂ at 2.8 Å"], "other_endings": [], "bonding": "shortest distance across 2.43 Å (Ca–O, the film's atom first); contacts within 1.17 times their covalent radii and 0.7 Å of both atoms' shortest: Ca–O 5.8 per nm² at 2.43–2.49 Å, O–La 5.8 per nm² at 2.51–2.55 Å", "structure": {"cell_A": [[5.108, 0.0, 0.0], [0.0, 10.076, 0.0], [0.0, 0.0, 51.84]], "symbols": "O O La B O O La O B O O B O La O O B La O O O O La B O O La O B O O B O La O O B La O O O O La B O O La O B O O B O La O O B La O O O O La B O O La O B O O B O La O O B La O O O O Ca Mo O O O O Ca Mo O O O O Ca Mo O O O O Ca Mo O O O O Ca Mo O O O O Ca Mo O O O O Ca Mo O O O O Ca Mo O O O O Ca Mo O O O O Ca Mo O O O O Ca Mo O O O O Ca Mo O O O O Ca Mo O O O O Ca Mo O O", "substrate_atoms": 80, "positions_from_the_learned_potential_A": [[5.05, 9.9, 6.56], [2.61, 9.91, 6.57], [1.27, 1.94, 7.03], [3.83, 0.33, 6.91], [0.1, 4.09, 7.37], [2.45, 4.07, 7.39], [1.28, 8.26, 7.68], [3.84, 1.51, 7.66], [1.27, 4.73, 7.63], [3.83, 7.54, 8.23], [1.28, 5.94, 8.3], [3.83, 8.57, 9.14], [1.28, 1.77, 9.32], [3.83, 5.21, 9.06], [5.02, 9.14, 9.54], [2.65, 9.14, 9.54], [1.28, 2.99, 9.99], [3.83, 1.37, 10.08], [0.09, 3.54, 10.38], [2.46, 3.53, 10.4], [5.02, 6.49, 11.21], [2.64, 6.49, 11.21], [1.28, 8.62, 11.57], [3.83, 7.04, 11.64], [0.09, 0.85, 12.06], [2.46, 0.85, 12.06], [1.28, 4.75, 12.36], [3.83, 8.2, 12.36], [1.28, 1.44, 12.44], [3.83, 4.14, 13.05], [1.28, 2.51, 13.3], [3.83, 5.21, 13.91], [1.28, 8.52, 13.99], [3.83, 1.9, 13.99], [5.02, 5.8, 14.29], [2.64, 5.8, 14.29], [1.28, 9.69, 14.7], [3.83, 8.07, 14.79], [0.09, 0.17, 15.13], [2.46, 0.17, 15.13], [5.02, 3.14, 15.97], [2.64, 3.14, 15.97], [1.28, 5.31, 16.3], [3.83, 3.69, 16.39], [0.09, 7.59, 16.8], [2.46, 7.59, 16.8], [1.28, 1.41, 17.1], [3.83, 4.86, 17.11], [1.28, 8.17, 17.18], [3.83, 0.8, 17.8], [1.28, 9.24, 18.04], [3.83, 1.87, 18.65], [1.28, 5.18, 18.73], [3.83, 8.63, 18.74], [5.02, 2.45, 19.04], [2.64, 2.45, 19.04], [1.27, 6.34, 19.46], [3.84, 4.74, 19.58], [0.08, 6.89, 19.87], [2.46, 6.88, 19.9], [5.0, 9.82, 20.74], [2.64, 9.88, 20.57], [1.29, 1.96, 21.05], [3.81, 0.34, 21.05], [0.14, 4.28, 21.56], [2.51, 4.23, 21.63], [1.29, 8.14, 21.97], [3.81, 1.55, 21.69], [1.32, 4.82, 22.0], [3.87, 7.42, 22.66], [1.32, 5.85, 22.9], [3.87, 8.63, 23.34], [1.21, 2.0, 23.44], [3.9, 5.23, 23.53], [5.03, 9.16, 23.83], [2.73, 9.37, 23.39], [1.35, 3.02, 24.38], [3.91, 1.29, 24.06], [0.24, 3.76, 24.73], [2.63, 3.22, 24.89], [5.01, 4.71, 45.28], [3.28, 7.42, 45.28], [1.59, 6.06, 44.25], [4.14, 8.58, 44.3], [2.88, 4.4, 43.36], [0.31, 7.72, 43.37], [0.29, 5.24, 42.39], [2.9, 6.89, 42.4], [1.59, 8.58, 41.44], [4.15, 6.07, 41.44], [3.35, 4.83, 40.46], [4.95, 7.3, 40.46], [2.4, 7.3, 39.52], [0.8, 4.83, 39.51], [4.15, 8.59, 38.53], [1.59, 6.07, 38.53], [0.33, 6.84, 37.55], [2.85, 5.3, 37.55], [2.85, 7.81, 36.62], [0.33, 4.32, 36.62], [4.15, 6.07, 35.63], [1.59, 8.59, 35.63], [0.8, 7.35, 34.65], [2.4, 4.78, 34.65], [4.95, 4.78, 33.73], [3.35, 7.35, 33.72], [1.59, 6.07, 32.74], [4.15, 8.58, 32.74], [2.89, 4.32, 31.76], [0.3, 7.82, 31.76], [0.32, 5.29, 30.77], [2.89, 6.83, 30.8], [1.6, 8.57, 29.91], [4.15, 6.06, 29.83], [3.38, 4.83, 28.81], [4.94, 7.3, 28.84], [2.35, 7.42, 27.9], [0.87, 4.81, 27.7], [4.16, 8.58, 27.02], [1.61, 6.19, 26.86], [0.38, 6.97, 25.88], [2.99, 5.69, 25.86], [5.01, 9.75, 45.28], [3.28, 2.38, 45.28], [1.59, 1.02, 44.25], [4.14, 3.54, 44.3], [2.88, 9.44, 43.36], [0.31, 2.69, 43.37], [0.29, 0.2, 42.39], [2.9, 1.85, 42.4], [1.59, 3.55, 41.44], [4.15, 1.03, 41.44], [3.35, 9.87, 40.46], [4.95, 2.26, 40.46], [2.4, 2.26, 39.52], [0.8, 9.86, 39.51], [4.15, 3.55, 38.53], [1.59, 1.03, 38.53], [0.33, 1.8, 37.55], [2.85, 0.26, 37.55], [2.85, 2.78, 36.62], [0.33, 9.36, 36.62], [4.15, 1.03, 35.63], [1.59, 3.55, 35.63], [0.8, 2.31, 34.65], [2.4, 9.82, 34.65], [4.95, 9.82, 33.73], [3.35, 2.31, 33.72], [1.59, 1.03, 32.74], [4.15, 3.55, 32.74], [2.89, 9.36, 31.76], [0.3, 2.78, 31.76], [0.27, 0.25, 30.83], [2.89, 1.83, 30.79], [1.61, 3.57, 29.82], [4.15, 1.05, 29.84], [3.31, 9.91, 28.84], [4.97, 2.28, 28.85], [2.4, 2.32, 27.89], [0.76, 9.77, 28.08], [4.12, 3.62, 26.85], [1.56, 0.95, 27.12], [0.2, 1.52, 26.16], [2.74, 0.16, 26.07]], "relaxed_positions_A": [[5.05, 9.9, 6.56], [2.61, 9.91, 6.57], [1.27, 1.94, 7.03], [3.83, 0.33, 6.91], [0.1, 4.09, 7.37], [2.45, 4.07, 7.39], [1.28, 8.26, 7.68], [3.84, 1.51, 7.66], [1.27, 4.73, 7.63], [3.83, 7.54, 8.23], [1.28, 5.94, 8.3], [3.83, 8.57, 9.14], [1.28, 1.77, 9.32], [3.83, 5.21, 9.06], [5.02, 9.14, 9.54], [2.65, 9.14, 9.54], [1.28, 2.99, 9.99], [3.83, 1.37, 10.08], [0.09, 3.54, 10.38], [2.46, 3.53, 10.4], [5.02, 6.49, 11.21], [2.64, 6.49, 11.21], [1.28, 8.62, 11.57], [3.83, 7.04, 11.64], [0.09, 0.85, 12.06], [2.46, 0.85, 12.06], [1.28, 4.75, 12.36], [3.83, 8.2, 12.36], [1.28, 1.44, 12.44], [3.83, 4.14, 13.05], [1.28, 2.51, 13.3], [3.83, 5.21, 13.91], [1.28, 8.52, 13.99], [3.83, 1.9, 13.99], [5.02, 5.8, 14.29], [2.64, 5.8, 14.29], [1.28, 9.69, 14.7], [3.83, 8.07, 14.79], [0.09, 0.17, 15.13], [2.46, 0.17, 15.13], [5.02, 3.14, 15.97], [2.64, 3.14, 15.97], [1.28, 5.31, 16.3], [3.83, 3.69, 16.39], [0.09, 7.59, 16.8], [2.46, 7.59, 16.8], [1.28, 1.41, 17.1], [3.83, 4.86, 17.11], [1.28, 8.17, 17.18], [3.83, 0.8, 17.8], [1.28, 9.24, 18.04], [3.83, 1.87, 18.65], [1.28, 5.18, 18.73], [3.83, 8.63, 18.74], [5.02, 2.45, 19.04], [2.64, 2.45, 19.04], [1.26, 6.33, 19.48], [3.84, 4.72, 19.55], [0.07, 6.88, 19.87], [2.44, 6.87, 19.94], [5.0, 9.79, 20.87], [2.64, 9.87, 20.56], [1.28, 1.96, 21.05], [3.79, 0.32, 21.09], [0.16, 4.28, 21.55], [2.54, 4.21, 21.64], [1.3, 8.1, 21.92], [3.78, 1.55, 21.7], [1.35, 4.8, 21.99], [3.98, 7.48, 22.78], [1.36, 5.85, 22.88], [3.79, 8.62, 23.54], [1.19, 1.96, 23.45], [3.93, 5.25, 23.51], [4.74, 9.11, 24.39], [2.66, 9.37, 23.33], [1.32, 2.98, 24.4], [3.84, 1.3, 24.07], [0.2, 3.73, 24.7], [2.56, 3.15, 24.98], [5.04, 4.72, 45.19], [3.31, 7.43, 45.19], [1.62, 6.07, 44.17], [4.17, 8.59, 44.21], [2.91, 4.41, 43.28], [0.34, 7.73, 43.29], [0.32, 5.25, 42.31], [2.93, 6.9, 42.31], [1.62, 8.59, 41.36], [4.18, 6.08, 41.35], [3.38, 4.84, 40.37], [4.98, 7.31, 40.37], [2.43, 7.31, 39.43], [0.83, 4.84, 39.43], [4.18, 8.59, 38.44], [1.62, 6.07, 38.44], [0.36, 6.85, 37.46], [2.88, 5.31, 37.46], [2.88, 7.82, 36.53], [0.36, 4.33, 36.53], [4.18, 6.07, 35.55], [1.62, 8.6, 35.55], [0.83, 7.36, 34.56], [2.43, 4.79, 34.56], [4.98, 4.79, 33.65], [3.38, 7.35, 33.64], [1.62, 6.07, 32.66], [4.18, 8.59, 32.66], [2.92, 4.33, 31.68], [0.33, 7.83, 31.67], [0.34, 5.3, 30.72], [2.93, 6.86, 30.74], [1.63, 8.57, 29.8], [4.19, 6.08, 29.76], [3.41, 4.86, 28.75], [4.98, 7.29, 28.75], [2.4, 7.44, 27.82], [0.91, 4.79, 27.71], [4.23, 8.62, 26.78], [1.66, 6.15, 26.84], [0.44, 6.86, 25.83], [3.03, 5.64, 25.82], [5.04, 9.76, 45.19], [3.31, 2.39, 45.19], [1.62, 1.03, 44.17], [4.17, 3.55, 44.21], [2.91, 9.45, 43.28], [0.34, 2.7, 43.29], [0.32, 0.21, 42.31], [2.93, 1.86, 42.31], [1.62, 3.55, 41.36], [4.18, 1.04, 41.35], [3.38, 9.87, 40.37], [4.98, 2.27, 40.37], [2.43, 2.27, 39.43], [0.83, 9.87, 39.43], [4.18, 3.56, 38.44], [1.62, 1.04, 38.44], [0.36, 1.81, 37.46], [2.88, 0.27, 37.46], [2.88, 2.78, 36.53], [0.36, 9.37, 36.53], [4.18, 1.04, 35.55], [1.62, 3.56, 35.55], [0.83, 2.32, 34.56], [2.43, 9.83, 34.56], [4.98, 9.83, 33.65], [3.38, 2.32, 33.64], [1.62, 1.04, 32.66], [4.18, 3.56, 32.66], [2.92, 9.36, 31.68], [0.33, 2.79, 31.67], [0.29, 0.24, 30.78], [2.93, 1.83, 30.75], [1.64, 3.58, 29.75], [4.17, 1.04, 29.78], [3.32, 9.92, 28.78], [5.0, 2.28, 28.81], [2.43, 2.31, 27.91], [0.74, 9.79, 28.06], [4.12, 3.62, 26.82], [1.54, 1.0, 27.12], [0.16, 1.57, 26.17], [2.66, 0.18, 26.04]], "largest_force_eV_per_A": 0.078}, "run_times": ["structure search with the learned potential PET-MAD and D3 (164 atoms): 354 s on 16 vCPUs (AMD EPYC).", "r²SCAN+rVV10 potentials and edges of a bulk crystal in our DFT code, 2 runs (12 to 20 atoms): 6 to 9 s each on 16 vCPUs (AMD EPYC).", "HSE06 band edges of a bulk crystal in our DFT code, 2 runs (12 to 20 atoms): 10 to 14 s each on 16 vCPUs (AMD EPYC).", "r²SCAN+rVV10 relaxation of a slab in our DFT code, 3 runs (80 to 164 atoms): 49 to 1,248 s each on 16 vCPUs (AMD EPYC, Intel Xeon).", "r²SCAN+rVV10 single point of a slab in our DFT code, 3 runs (80 to 164 atoms): 26 to 212 s each on 16 vCPUs (AMD EPYC, Intel Xeon)."]}